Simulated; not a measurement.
{"subject": "Diffusion of H as an interstitial along the coincidence interface of Si-terminated CoSi2(111) with N-terminated WC-type TaN(0001)", "series": ["Interstitials diffusing along the coincidence interface of Si-terminated CoSi2(111) with N-terminated WC-type TaN(0001), in which the moving element changes", "Diffusion of H as an interstitial along interfaces of CoSi2 (fluorite), in which the liner or cap changes"], "method": "Plane-wave PAW r²SCAN, at a cutoff of 510 eV, with no spin–orbit coupling, zero-point energy, tunnelling or entropy. The periodic cell has 189 sites and one defect, 9.9 Å from its images. Its size is fixed, as are the atoms at its second interface, 15.2 Å away through the CoSi2 and 9.9 Å on the other side. The perfect crystal's cell has 96 sites, and meshes that are about as dense. A learned potential proposed the defect's forms and the hops between them, some of several atoms at once, from 4.5 Å into the CoSi2, where heights are negative, to 1.0 Å beyond the interface. The guest wasn't tried on the sites of the TaN or inside that, where it may lie lower. An optimiser of ours then relaxed on r²SCAN's forces the forms that might be lowest, and the forms and saddles of the lowest routes, aiming at 0.03 eV/Å, on 4 k-points and with a Gaussian smearing of 0.25 eV. Those runs had no spin. Hops in which atoms pass from site to site in a ring round the cell, or that take an antisite about half its width from the rest of the defect, were left out. Each relaxed hop was traced from end to end, in steps that move no atom by more than about 0.7 Å, so a short one may have no points but its ends and its top. No frequencies were calculated. Each energy is a single point on 28 k-points, with a search for lower electronic states, extrapolated from a smearing of 0.15 eV. There the program solves a few k-points and interpolates to the rest, and the search's trials take a coarser mesh. The other methods are such single points on r²SCAN's deciding structures, on 28 k-points, scaled to their own volume of CoSi2: PBEsol (480 eV, lengths × 0.9993) and RPBE (480 eV, lengths × 1.0144). Lengths, charges and moments are r²SCAN's. A route is a chain of hops that carries H on without end, at least partly along the named direction, and its migration barrier is its highest point over that defect's lowest form. Each migration barrier counts from the lowest state in its own cell, so where the interface binds the mover it can have a higher one than the crystal and still carry more.", "known_errors": "In random cases without a gap, a second search, twice as hard and on another potential, changed the easiest direction's value by 0.03 eV on average (2% of the mean value), and by over 0.1 eV in 4 of 32, and the other direction's by 0.02 eV on average (1% of the mean value), and by over 0.1 eV in 3 of 32. In tests, mostly of metals' grain boundaries, a new search in a cell of about twice the area changed the easiest direction's value by 0.15 eV on average (8% of the mean value), and by over 0.1 eV in 7 of 12, and the other direction's by 0.13 eV on average (6% of the mean value), and by over 0.1 eV in 3 of 11. One ordered boundary or interface at 0 K isn't a real one, which is more disordered and has many routes. ", "lab_check": "This sort missed its lab check, of activation energies along wires' interfaces. Differences between liners or caps were off by 0.39 eV, or 128% of their measured size. Real liners and caps are often amorphous, and ours are crystals.", "clean_interface": {"method": "r²SCAN", "surface_cells_of_wire_and_partner": [7, 12], "angle_between_their_shortest_lattice_vectors_deg": 10.9, "wire_strain_percent": 0, "partner_principal_strains_percent": [-2.2, -2.2], "wire_thickness_A": 15.2, "partner_thickness_A": 9.9, "wire_atoms_in_a_full_layer": 21, "wire_atoms_added_at_the_interface": 0, "wires_outer_layers": [{"atoms": 21, "spacing_from_the_partners_first_layer_A": 2.14}], "pairs_across_the_interface": {"Co-N": {"shortest_A": 2.03, "within_2.36_A": {"pairs_per_nm2": 7.0, "mean_A": 2.12}}, "Co-Ta": {"shortest_A": 3.08, "within_3.55_A": {"pairs_per_nm2": 3.5, "mean_A": 3.29}}, "Si-N": {"shortest_A": 1.7, "within_2.18_A": {"pairs_per_nm2": 14.0, "mean_A": 1.8}}, "Si-Ta": {"shortest_A": 2.53, "within_3.37_A": {"pairs_per_nm2": 12.8, "mean_A": 3.0}}}, "a_layer_of_the_wire": "It has 3 planes, over which its values are means. The outermost plane is 1.38 Å from the partner's first layer.", "work_of_parting_one_layer_within_the_wire_J_m2": 3.07, "found_by": "learned potentials' searches over translations and the number of the wire's formula units, with the lowest forms relaxed in r²SCAN. The orientation and termination were chosen, and the interface was kept sharp."}, "in_the_perfect_crystal": [{"defect": "H as an interstitial", "searched": {"PET-MAD": {"starts": 19, "forms": 1, "paths": 6}, "r²SCAN": {"forms": 1, "paths": 1, "further_tops_looked_at": 1}}, "forms": [{"form": "A", "H": {"neighbours_A": {"Co": [1.45], "Si": [1.99, 1.99, 2.0, 2.0]}, "next_atom_beyond_those_A": 2.88, "Voronoi_volume_A3": 8.7, "Bader_charge_e": -0.3}, "over_the_lowest_form_eV": {"r²SCAN": 0.0}}], "main_hops": [{"hop": 1, "between_forms": ["A", "A"], "atoms_that_move_A": [["H", 2.69]], "H_at_the_top": {"neighbours_A": {"Si": [1.63, 1.63], "Co": [1.69, 1.83]}, "next_atom_beyond_those_A": 2.85, "Voronoi_volume_A3": 9.1, "Bader_charge_e": -0.67}, "top_over_its_two_ends_eV": {"r²SCAN": [0.2, 0.2]}, "top_over_the_lowest_form_eV": {"r²SCAN": 0.2}}], "lowest_route_in_any_direction": {"hops_in_a_repeat": 2, "repeat_A": 3.76, "highest_hop": 1, "migration_barrier_eV": {"r²SCAN": 0.2, "PBEsol": 0.3, "RPBE": 0.21}}}], "at_the_interface": [{"defect": "H as an interstitial", "searched": {"PET-MAD": {"starts": 209, "forms": 96, "paths": 441}, "r²SCAN": {"forms": 17, "paths": 13, "further_tops_looked_at": 35}}, "forms": [{"form": "A", "H": {"height_A": -0.09, "neighbours_A": {"N": [1.02]}, "next_atom_beyond_those_A": 2.12, "Voronoi_volume_A3": 8.3, "Bader_charge_e": 0.33}, "over_the_lowest_form_eV": {"r²SCAN": 0.0}}, {"form": "B", "H": {"height_A": -0.09, "neighbours_A": {"N": [1.02]}, "next_atom_beyond_those_A": 2.2, "Voronoi_volume_A3": 8.5, "Bader_charge_e": 0.36}, "over_the_lowest_form_eV": {"r²SCAN": 0.06}}, {"form": "C", "H": {"height_A": -2.33, "neighbours_A": {"Co": [1.47]}, "next_atom_beyond_those_A": 1.84, "Voronoi_volume_A3": 9.3, "Bader_charge_e": -0.31}, "over_the_lowest_form_eV": {"r²SCAN": 0.57}}, {"form": "D", "H": {"height_A": 0.07, "neighbours_A": {"N": [1.06]}, "next_atom_beyond_those_A": 1.8, "Voronoi_volume_A3": 7.7, "Bader_charge_e": 0.29}, "over_the_lowest_form_eV": {"r²SCAN": 0.62}}, {"form": "E", "H": {"height_A": -1.32, "neighbours_A": {"Co": [1.65, 1.71], "Si": [1.71, 1.75]}, "next_atom_beyond_those_A": 2.41, "Voronoi_volume_A3": 8.2, "Bader_charge_e": -0.55}, "over_the_lowest_form_eV": {"r²SCAN": 0.63}}, {"form": "F", "H": {"height_A": 0.17, "neighbours_A": {"N": [1.04]}, "next_atom_beyond_those_A": 1.99, "Voronoi_volume_A3": 7.5, "Bader_charge_e": 0.4}, "over_the_lowest_form_eV": {"r²SCAN": 0.68}}, {"form": "G", "H": {"height_A": -0.61, "neighbours_A": {"Co": [1.45]}, "next_atom_beyond_those_A": 1.78, "Voronoi_volume_A3": 7.3, "Bader_charge_e": -0.35}, "over_the_lowest_form_eV": {"r²SCAN": 0.92}}, {"form": "H", "H": {"height_A": -3.58, "neighbours_A": {"Co": [1.46]}, "next_atom_beyond_those_A": 1.89, "Voronoi_volume_A3": 8.5, "Bader_charge_e": -0.33}, "over_the_lowest_form_eV": {"r²SCAN": 1.03}}, {"form": "I", "H": {"height_A": -0.53, "neighbours_A": {"Co": [1.47], "N": [1.78], "Si": [1.8]}, "next_atom_beyond_those_A": 2.22, "Voronoi_volume_A3": 8.0, "Bader_charge_e": -0.24}, "over_the_lowest_form_eV": {"r²SCAN": 1.14}}], "main_hops": [{"hop": 1, "between_forms": ["I", "D"], "atoms_that_move_A": [["H", 0.69]], "H_at_the_top": {"height_A": -0.53, "neighbours_A": {"Co": [1.47], "N": [1.78], "Si": [1.8]}, "next_atom_beyond_those_A": 2.22, "Voronoi_volume_A3": 8.0, "Bader_charge_e": -0.24}, "top": "Its higher end, as no barrier was found between the two.", "top_over_its_two_ends_eV": {"r²SCAN": [0.0, 0.51]}, "top_over_the_lowest_form_eV": {"r²SCAN": 1.14}}, {"hop": 2, "between_forms": ["I", "G"], "atoms_that_move_A": [["H", 0.87]], "H_at_the_top": {"height_A": -0.52, "neighbours_A": {"Co": [1.46]}, "next_atom_beyond_those_A": 1.89, "Voronoi_volume_A3": 7.8, "Bader_charge_e": -0.22}, "top_over_its_two_ends_eV": {"r²SCAN": [0.01, 0.23]}, "top_over_the_lowest_form_eV": {"r²SCAN": 1.15}}, {"hop": 3, "between_forms": ["E", "F"], "atoms_that_move_A": [["H", 1.71]], "H_at_the_top": {"height_A": -0.47, "neighbours_A": {"Co": [1.51], "N": [1.55], "Si": [1.76]}, "next_atom_beyond_those_A": 2.32, "Voronoi_volume_A3": 7.4, "Bader_charge_e": -0.17}, "top_over_its_two_ends_eV": {"r²SCAN": [0.53, 0.49]}, "top_over_the_lowest_form_eV": {"r²SCAN": 1.17}}, {"hop": 4, "between_forms": ["C", "H"], "atoms_that_move_A": [["H", 2.8]], "H_at_the_top": {"height_A": -3.29, "neighbours_A": {"Co": [1.53], "Si": [1.72, 1.75]}, "next_atom_beyond_those_A": 2.06, "Voronoi_volume_A3": 8.5, "Bader_charge_e": -0.48}, "top_over_its_two_ends_eV": {"r²SCAN": [0.62, 0.16]}, "top_over_the_lowest_form_eV": {"r²SCAN": 1.2}}], "lowest_route_along_[-101]": {"hops_in_a_repeat": 12, "repeat_A": {"[-101]": 7.52, "[1-21]": 6.51}, "highest_hop": 4, "migration_barrier_eV": {"r²SCAN": 1.2, "PBEsol": 1.06, "RPBE": 1.25}}, "lowest_route_along_[1-21]": {"hops_in_a_repeat": 12, "repeat_A": {"[-101]": 7.52, "[1-21]": 6.51}, "highest_hop": 4, "migration_barrier_eV": {"r²SCAN": 1.2, "PBEsol": 1.06, "RPBE": 1.25}}}], "result": {"in the perfect crystal": {"migration_barrier_eV": {"r²SCAN": 0.2, "PBEsol": 0.3, "RPBE": 0.21}}, "along [-101]": {"migration_barrier_eV": {"r²SCAN": 1.2, "PBEsol": 1.06, "RPBE": 1.25}}, "along [1-21]": {"migration_barrier_eV": {"r²SCAN": 1.2, "PBEsol": 1.06, "RPBE": 1.25}}, "segregation_energy_eV_negative_if_bound": {"r²SCAN": -0.91, "PBEsol": -0.78, "RPBE": -0.98}, "easiest_top_over_the_lowest_state_in_the_perfect_crystal_eV": {"r²SCAN": 0.29, "PBEsol": 0.29, "RPBE": 0.27}, "easiest_direction_less_the_perfect_crystal_eV": {"r²SCAN": 0.99, "PBEsol": 0.76, "RPBE": 1.04}, "agreement": "The methods agree on the sign. In r²SCAN, PBEsol and RPBE the migration barrier is higher along the interface. They span 0.28 eV, or 27% of the largest.", "with_the_segregation_energy_counted": {"about": "That difference plus the segregation energy is the change in the activation energy of the flux that this defect carries, while it's dilute and in equilibrium with the perfect crystal. A strongly bound one soon fills its sites, and then gains less. Another defect may carry more.", "easiest_direction_less_the_perfect_crystal_eV": {"r²SCAN": 0.08, "PBEsol": -0.02, "RPBE": 0.06}, "agreement": "In r²SCAN and RPBE that flux has a higher activation energy along the interface. In PBEsol the difference is within 0.05 eV of zero. They span 0.10 eV, or 125% of the largest."}, "log10_rates": {"about": "The common logarithm of (kT/h) exp(−E/kT), per second, with that migration barrier as E. The prefactor is assumed, and entropies and correlation are left out, so it may be off by a few powers of ten. It's for a defect that is already there.", "at_100_C": {"easiest direction": {"r²SCAN": -3.3, "PBEsol": -1.4, "RPBE": -4.0, "spread": 2.6}, "perfect crystal": {"r²SCAN": 10.2, "PBEsol": 8.8, "RPBE": 10.1, "spread": 1.4}}, "at_400_C": {"easiest direction": {"r²SCAN": 4.2, "PBEsol": 5.2, "RPBE": 3.8, "spread": 1.4}, "perfect crystal": {"r²SCAN": 11.6, "PBEsol": 10.9, "RPBE": 11.6, "spread": 0.7}}}}, "structures": {"of": "H as an interstitial, at the interface, relaxed in r²SCAN", "cell_A": [[9.3964, 3.255, 0.0], [-7.5171, 6.51, 0.0], [-0.7754, 0.2275, 25.0582]], "interface_at_z_A": 12.53, "symbols": "Si Si Si Si Si Si Si Co Co Co Co Co Co Co Si Si Si Si Si Si Si Ta Ta Ta Ta Ta Ta Ta Ta Ta Ta Ta Ta N N N N N N N N N N N N Si Si Si Si Si Si Si Co Co Co Co Co Co Co Si Si Si Si Si Si Si Si Si Si Si Si Si Si Co Co Co Co Co Co Co Si Si Si Si Si Si Si Si Si Si Si Si Si Si Co Co Co Co Co Co Co Si Si Si Si Si Si Si Si Si Si Si Si Si Si Co Co Co Co Co Co Co Si Si Si Si Si Si Si N N N N N N N N N N N N Ta Ta Ta Ta Ta Ta Ta Ta Ta Ta Ta Ta N N N N N N N N N N N N Ta Ta Ta Ta Ta Ta Ta Ta Ta Ta Ta Ta N N N N N N N N N N N N H", "lowest_form_A": [[-0.59, 0.9, 23.2], [-2.21, 4.07, 23.35], [-4.24, 7.51, 22.83], [1.65, 4.19, 22.98], [0.08, 7.57, 22.54], [5.31, 4.47, 23.31], [3.68, 7.44, 23.27], [6.92, 2.9, 23.79], [-4.01, 3.24, 24.41], [-6.06, 6.5, 23.66], [-0.22, 3.02, 23.9], [-2.21, 6.38, 23.61], [3.49, 3.05, 23.75], [1.75, 6.31, 23.8], [-2.16, 1.92, 24.7], [-4.09, 5.49, 24.52], [1.62, 2.03, 24.68], [-0.27, 5.27, 24.54], [-2.31, 8.39, 24.72], [3.48, 5.18, 24.72], [1.52, 8.48, 24.53], [0.34, 1.65, 20.4], [-3.5, 4.88, 20.4], [-2.52, 2.18, 20.39], [0.32, 9.25, 20.28], [-6.31, 5.42, 20.39], [4.04, 5.92, 20.4], [5.02, 3.21, 20.4], [1.24, 6.48, 20.29], [2.19, 3.77, 20.4], [-4.4, 7.58, 20.32], [-1.62, 7.06, 20.34], [-0.64, 4.39, 20.41], [-1.22, 1.07, 21.62], [-5.1, 4.27, 21.66], [5.32, 4.85, 21.65], [-1.12, 8.68, 21.72], [1.47, 8.1, 21.56], [2.38, 5.4, 21.76], [3.46, 2.63, 21.77], [-0.35, 6.09, 21.67], [0.6, 3.31, 21.8], [-5.9, 7.04, 21.73], [-3.16, 6.54, 21.75], [-2.22, 3.82, 21.66], [-5.25, 6.07, 0.98], [0.44, 2.78, 1.1], [-1.42, 6.03, 0.99], [4.17, 2.79, 1.09], [2.31, 6.05, 1.03], [0.37, 9.26, 1.05], [6.0, 5.94, 1.45], [2.28, 8.23, 1.76], [-1.46, 1.66, 1.89], [-3.34, 4.92, 1.69], [2.3, 1.68, 1.86], [0.41, 4.96, 1.78], [-1.5, 8.17, 1.87], [4.1, 4.92, 1.94], [0.42, 0.6, 2.64], [-1.45, 3.87, 2.62], [-3.37, 7.08, 2.62], [2.23, 3.84, 2.66], [0.41, 7.12, 2.57], [6.02, 3.8, 2.7], [4.12, 7.15, 2.62], [-3.39, 4.93, 4.08], [2.23, 1.69, 4.16], [0.36, 4.93, 4.11], [-1.53, 8.2, 4.17], [4.08, 4.93, 4.21], [2.26, 8.22, 4.1], [-1.54, 1.66, 4.19], [4.13, 7.13, 4.89], [0.34, 0.62, 4.95], [-1.53, 3.83, 4.91], [-3.42, 7.1, 4.9], [2.19, 3.84, 4.96], [0.39, 7.13, 4.84], [5.96, 3.86, 4.99], [-5.31, 6.04, 5.68], [0.33, 2.77, 5.77], [-1.5, 6.03, 5.53], [4.08, 2.77, 5.73], [2.24, 6.04, 5.64], [0.34, 9.28, 5.67], [5.97, 6.02, 5.75], [-1.58, 3.82, 7.18], [-3.54, 7.19, 7.18], [2.18, 3.82, 7.23], [0.36, 7.16, 7.12], [5.91, 3.88, 7.28], [4.06, 7.11, 7.17], [0.27, 0.64, 7.25], [5.91, 6.05, 8.17], [-5.41, 6.03, 8.02], [0.27, 2.81, 8.2], [-1.58, 6.11, 7.76], [4.01, 2.78, 8.11], [2.25, 6.02, 7.94], [0.28, 9.28, 7.98], [-3.43, 5.04, 8.36], [2.15, 1.64, 8.91], [0.29, 5.06, 8.39], [-1.62, 8.18, 8.75], [4.02, 4.9, 8.9], [2.12, 8.14, 8.78], [-1.61, 1.62, 8.86], [0.28, 2.38, 10.46], [-1.66, 5.92, 10.04], [3.98, 2.64, 10.37], [2.1, 5.89, 10.2], [0.22, 9.12, 10.21], [5.86, 5.68, 10.42], [-5.53, 5.9, 10.28], [-1.63, 1.39, 11.21], [-3.54, 4.68, 10.45], [2.18, 1.37, 11.29], [0.15, 4.6, 10.49], [-1.6, 8.03, 11.07], [3.86, 4.92, 11.43], [1.92, 7.94, 11.15], [-1.76, 3.74, 11.55], [-3.42, 6.64, 11.59], [1.54, 4.1, 12.08], [0.06, 6.54, 11.63], [5.92, 3.62, 12.0], [4.09, 7.15, 11.63], [-7.42, 6.65, 12.24], [-1.18, 1.05, 13.16], [-5.02, 4.3, 13.27], [5.28, 4.75, 13.19], [-1.29, 8.74, 13.13], [1.62, 8.26, 13.13], [2.47, 5.24, 13.14], [3.43, 2.68, 13.44], [-0.28, 6.03, 13.25], [0.7, 3.28, 13.35], [-6.01, 7.1, 13.18], [-3.16, 6.49, 13.28], [-2.12, 3.81, 13.24], [0.31, 1.66, 14.58], [-3.44, 4.85, 14.53], [-2.5, 2.16, 14.49], [0.31, 9.21, 14.51], [-6.24, 5.41, 14.55], [4.07, 5.91, 14.52], [5.0, 3.22, 14.62], [1.29, 6.53, 14.5], [2.21, 3.78, 14.68], [-4.42, 7.55, 14.58], [-1.57, 7.07, 14.52], [-0.61, 4.37, 14.55], [-1.26, 1.09, 16.01], [-5.01, 4.31, 16.01], [5.33, 4.88, 16.03], [-1.25, 8.66, 16.02], [1.57, 8.13, 16.0], [2.52, 5.43, 16.04], [3.44, 2.68, 16.08], [-0.3, 5.98, 16.0], [0.62, 3.26, 16.08], [-5.97, 7.04, 16.04], [-3.14, 6.49, 16.01], [-2.19, 3.78, 16.01], [0.3, 1.63, 17.48], [-3.46, 4.86, 17.46], [-2.51, 2.17, 17.46], [0.31, 9.22, 17.43], [-6.27, 5.41, 17.45], [4.07, 5.96, 17.47], [5.01, 3.25, 17.48], [1.25, 6.51, 17.43], [2.19, 3.79, 17.5], [-4.4, 7.58, 17.46], [-1.58, 7.04, 17.44], [-0.64, 4.34, 17.47], [-1.25, 1.1, 18.88], [-5.04, 4.32, 18.91], [5.32, 4.87, 18.92], [-1.26, 8.67, 18.87], [1.56, 8.13, 18.84], [2.5, 5.41, 18.89], [3.45, 2.7, 18.91], [-0.33, 5.97, 18.87], [0.61, 3.27, 18.92], [-5.98, 7.04, 18.9], [-3.15, 6.49, 18.88], [-2.21, 3.81, 18.92], [3.5, 2.75, 12.44]], "top_of_the_easiest_route_A": [[-0.59, 0.9, 23.2], [-2.21, 4.07, 23.35], [-4.24, 7.51, 22.83], [1.65, 4.19, 22.98], [0.08, 7.57, 22.54], [5.31, 4.47, 23.31], [3.68, 7.44, 23.27], [6.92, 2.9, 23.79], [-4.01, 3.24, 24.41], [-6.06, 6.5, 23.66], [-0.22, 3.02, 23.9], [-2.21, 6.38, 23.61], [3.49, 3.05, 23.75], [1.75, 6.31, 23.8], [-2.16, 1.92, 24.7], [-4.09, 5.49, 24.52], [1.62, 2.03, 24.68], [-0.27, 5.27, 24.54], [-2.31, 8.39, 24.72], [3.48, 5.18, 24.72], [1.52, 8.48, 24.53], [0.34, 1.65, 20.4], [-3.5, 4.88, 20.4], [-2.52, 2.18, 20.39], [0.32, 9.25, 20.28], [-6.31, 5.42, 20.39], [4.04, 5.92, 20.4], [5.02, 3.21, 20.4], [1.24, 6.48, 20.29], [2.19, 3.77, 20.4], [-4.4, 7.58, 20.32], [-1.62, 7.06, 20.34], [-0.64, 4.39, 20.41], [-1.22, 1.07, 21.62], [-5.1, 4.27, 21.66], [5.32, 4.85, 21.65], [-1.12, 8.68, 21.72], [1.47, 8.1, 21.56], [2.38, 5.4, 21.76], [3.46, 2.63, 21.77], [-0.35, 6.09, 21.67], [0.6, 3.31, 21.8], [-5.9, 7.04, 21.73], [-3.16, 6.54, 21.75], [-2.22, 3.82, 21.66], [-5.24, 6.06, 0.99], [0.45, 2.77, 1.11], [-1.41, 6.02, 0.99], [4.18, 2.78, 1.1], [2.32, 6.04, 1.03], [0.39, 9.25, 1.05], [6.02, 5.92, 1.46], [2.3, 8.21, 1.76], [-1.44, 1.63, 1.89], [-3.33, 4.91, 1.7], [2.32, 1.67, 1.87], [0.43, 4.95, 1.78], [-1.49, 8.15, 1.87], [4.12, 4.91, 1.95], [0.44, 0.58, 2.64], [-1.44, 3.85, 2.63], [-3.35, 7.06, 2.62], [2.25, 3.83, 2.68], [0.43, 7.11, 2.59], [6.04, 3.78, 2.71], [4.13, 7.13, 2.65], [-3.38, 4.9, 4.1], [2.26, 1.67, 4.17], [0.39, 4.91, 4.12], [-1.49, 8.17, 4.17], [4.12, 4.91, 4.23], [2.28, 8.2, 4.11], [-1.5, 1.63, 4.19], [4.14, 7.1, 4.95], [0.38, 0.59, 4.95], [-1.5, 3.79, 4.91], [-3.39, 7.08, 4.9], [2.23, 3.82, 4.99], [0.43, 7.09, 4.87], [6.0, 3.83, 5.0], [-5.27, 6.01, 5.72], [0.37, 2.73, 5.77], [-1.48, 6.0, 5.52], [4.12, 2.74, 5.75], [2.26, 6.0, 5.73], [0.38, 9.26, 5.68], [5.99, 5.99, 5.75], [-1.56, 3.73, 7.17], [-3.47, 7.16, 7.19], [2.26, 3.79, 7.26], [0.39, 7.14, 7.13], [5.98, 3.83, 7.28], [4.08, 7.07, 7.24], [0.34, 0.59, 7.24], [5.96, 6.01, 8.15], [-5.33, 6.03, 8.07], [0.38, 2.72, 8.21], [-1.54, 6.04, 7.75], [4.1, 2.75, 8.13], [2.22, 5.97, 8.11], [0.36, 9.25, 7.98], [-3.37, 5.0, 8.38], [2.28, 1.63, 8.96], [0.21, 4.9, 8.35], [-1.53, 8.13, 8.75], [4.11, 4.87, 8.93], [2.21, 8.15, 8.83], [-1.52, 1.59, 8.86], [0.43, 2.37, 10.51], [-1.51, 5.86, 10.05], [4.15, 2.67, 10.43], [2.39, 5.85, 10.5], [0.32, 9.13, 10.22], [6.02, 5.72, 10.4], [-5.41, 5.99, 10.36], [-1.5, 1.41, 11.2], [-3.43, 4.71, 10.49], [2.44, 1.54, 11.5], [0.39, 4.61, 10.53], [-1.46, 7.98, 11.05], [4.18, 4.9, 11.46], [2.04, 7.98, 11.16], [-1.62, 3.74, 11.57], [-3.26, 6.66, 11.59], [1.92, 3.81, 12.19], [0.2, 6.53, 11.67], [6.06, 3.62, 11.98], [4.21, 7.19, 11.65], [-7.43, 6.63, 12.27], [-1.2, 1.06, 13.17], [-5.01, 4.31, 13.3], [5.32, 4.77, 13.15], [-1.28, 8.74, 13.1], [1.62, 8.26, 13.16], [2.47, 5.26, 13.23], [3.24, 2.71, 13.21], [-0.27, 6.03, 13.25], [0.67, 3.3, 13.36], [-6.04, 7.09, 13.19], [-3.15, 6.48, 13.28], [-2.12, 3.81, 13.24], [0.3, 1.67, 14.59], [-3.44, 4.86, 14.53], [-2.5, 2.16, 14.5], [0.3, 9.22, 14.52], [-6.24, 5.41, 14.56], [4.08, 5.91, 14.52], [4.95, 3.21, 14.53], [1.3, 6.54, 14.51], [2.18, 3.79, 14.7], [-4.43, 7.59, 14.52], [-1.57, 7.08, 14.5], [-0.61, 4.38, 14.55], [-1.27, 1.09, 16.02], [-5.01, 4.32, 16.02], [5.32, 4.86, 16.01], [-1.27, 8.68, 16.0], [1.57, 8.14, 16.0], [2.52, 5.44, 16.05], [3.44, 2.68, 16.06], [-0.31, 5.99, 16.0], [0.61, 3.26, 16.09], [-5.96, 7.06, 16.03], [-3.14, 6.5, 16.0], [-2.19, 3.79, 16.01], [0.3, 1.63, 17.48], [-3.46, 4.87, 17.46], [-2.52, 2.17, 17.45], [0.3, 9.23, 17.42], [-6.27, 5.42, 17.45], [4.07, 5.96, 17.47], [5.0, 3.25, 17.46], [1.25, 6.51, 17.43], [2.18, 3.79, 17.51], [-4.4, 7.58, 17.45], [-1.58, 7.05, 17.43], [-0.65, 4.34, 17.47], [-1.26, 1.1, 18.88], [-5.04, 4.33, 18.91], [5.32, 4.86, 18.91], [-1.26, 8.67, 18.86], [1.56, 8.14, 18.84], [2.5, 5.41, 18.89], [3.45, 2.7, 18.9], [-0.34, 5.98, 18.87], [0.61, 3.27, 18.93], [-5.97, 7.04, 18.9], [-3.15, 6.49, 18.88], [-2.21, 3.81, 18.92], [1.19, 6.01, 9.24]]}, "run_times": ["search for forms and paths on the learned potential PET-MAD (190 atoms): 9,673 s on 16 vCPUs (Intel Xeon).", "r²SCAN relaxations of forms, paths and saddles in the DFT code, 18 runs (190 atoms): 15 to 147 s each on one H100.", "force constants on the learned potential PET-MAD, from which DFT's optimiser starts, 11 runs (190 atoms): 59 to 275 s each on 8 vCPUs (AMD EPYC, Intel Xeon).", "search for forms and paths on the learned potential PET-MAD, 16 runs (97 to 190 atoms): 4 to 422 s each on 8 vCPUs (AMD EPYC, Intel Xeon).", "r²SCAN single point, with a search for lower electronic states, in the DFT code, 12 runs (190 atoms): 70 to 98 s each on one H100.", "PBEsol stresses of the perfect crystal, for its lattice, in the DFT code (3 atoms): 6 s on 16 vCPUs (AMD EPYC).", "PBEsol single point, with a search for lower electronic states, in the DFT code, 4 runs (189 to 190 atoms): 29 to 40 s each on one H100.", "RPBE stresses of the perfect crystal, for its lattice, in the DFT code (3 atoms): 6 s on 16 vCPUs (AMD EPYC).", "RPBE single point, with a search for lower electronic states, in the DFT code, 3 runs (190 atoms): 30 to 33 s each on one H100.", "r²SCAN single point, with a search for lower electronic states, in the DFT code (189 atoms): 76 s on one H200.", "RPBE single point, with a search for lower electronic states, in the DFT code (189 atoms): 30 s on one H200.", "r²SCAN relaxations of forms, paths and saddles in the DFT code, 2 runs (97 atoms): 237 to 1,805 s each on 8 vCPUs (Intel Xeon).", "r²SCAN single point, with a search for lower electronic states, in the DFT code, 3 runs (96 to 97 atoms): 340 to 692 s each on 8 vCPUs (AMD EPYC, Intel Xeon).", "PBEsol single point, with a search for lower electronic states, in the DFT code, 3 runs (96 to 97 atoms): 219 to 240 s each on 8 vCPUs (AMD EPYC, Intel Xeon).", "RPBE single point, with a search for lower electronic states, in the DFT code, 3 runs (96 to 97 atoms): 174 to 239 s each on 8 vCPUs (AMD EPYC, Intel Xeon)."]}